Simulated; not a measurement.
{"formula": "Ba4Sb2O9", "space_group": "P6_3/m", "property": "effective masses", "method": {"name": "r²SCAN without spin–orbit coupling or phonons, as the bare bands' conductivity masses, averaged over each edge's carriers at 300 K", "program": "The DFT code and BoltzTraP2 26.3.1", "known_error": "We have no test on bands as narrow as its holes', whose masses depend strongly on the functional, and whose real carriers often hop as small polarons, while in our tests the electrons' masses of 12 semiconductors were 8% off HSE06's."}, "notes": ["A carrier's mass is the harmonic mean over directions.", "The distance to the next band is the least at one k-point, among the states within 0.1 eV of the edge.", "Values are capped at 50 mₑ. A heavier mass is only rough, and the interpolation's noise can make it far too light.", "The remaining notes are on the crystal's structure and ground state.", "The gap in r²SCAN is typically 20 to 30% too narrow, by our tests."], "caution": "Some of these results are doubtful; see the notes after them.", "values": {"electron_mass_mₑ": 0.44, "electron_masses_by_direction_mₑ": {"in the ab plane": 0.49, "along c": 0.36}, "electron_density_of_states_mass_mₑ": 0.44, "effective_density_of_conduction_states_at_300_K_per_cm3": 7.3e+18, "conduction_bottom_at": "Γ", "distance_to_the_next_conduction_band_eV": 0.63, "hole_mass_mₑ": 4.6, "hole_masses_by_direction_mₑ": {"in the ab plane": 3.1, "along c": "over 50"}, "hole_density_of_states_mass_mₑ": 14, "effective_density_of_valence_states_at_300_K_per_cm3": 1.3e+21, "valence_top_at": "L", "distance_to_the_next_valence_band_eV": 0.0}, "structure": {"cell": {"a": 6.102, "c": 16.468}, "sites": [["Ba", "2a", 0, 0, 0.25], ["Ba", "2b", 0, 0, 0], ["Ba", "4f", "1/3", "2/3", 0.1258], ["Sb", "4f", "1/3", "2/3", 0.6613], ["O", "6h", 0.4785, 0.0497, 0.25], ["O", "12i", 0.1104, 0.3529, 0.6072]], "relaxed_in": "r²SCAN", "starting_structure": "a guess, made by putting other elements into another crystal's structure, and relaxing or resizing it with learned potentials"}, "ground_state": {"method": "r²SCAN", "program": "dft", "energy_above_hull_meV_per_atom": 0, "magnetic_order": "none"}, "notes_on_the_results": {"notes": ["Holes, whose edge lies at L: 3.10 mₑ in the ab plane and over 87 along c, with a harmonic mean of 4.57. Their density-of-states mass, with all bands and valleys, is 14.2 mₑ. Two bands meet at the edge.", "HSE06 puts the valence top at M, so the holes' masses may differ from these."]}, "run_times": {"this_property": ["r²SCAN single point with band energies, 6 runs (30 atoms, 32 k-points): from 14 s (bands at 28 k-points) to 1.9 min (bands at 320 k-points) on 16 vCPUs (AMD EPYC), summing to 4.8 min.", "r²SCAN single point with band energies (30 atoms, 32 k-points, bands at 1 k-point): 18 s on 4 vCPUs (AMD EPYC).", "BoltzTraP2, band interpolation and Boltzmann transport (30 atoms, 15 bands, 217 irreducible k-points): 21 s on 4 vCPUs (AMD EPYC).", "Together these used 79 vCPU-minutes."]}}